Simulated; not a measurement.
{"film": "amorphous Ga–Sn–Zn oxide (Ga:Sn:Zn = 1:2:4)", "defect": "an oxygen vacancy", "series": "Oxygen vacancies in amorphous Ga–Sn–Zn oxide (Ga:Sn:Zn = 1:2:4), from site to site", "method": "Plane-wave PAW DFT in our DFT code, at the one k-point (¼, ¼, ¼) and at the film's own fixed lattice. r²SCAN found the structures, with the middle of a smooth cutoff at 330 eV in the searches and then at 540 eV. HSE06, DD-PBE0 and HISS are single points at those structures, at 510 eV. DD-PBE0 has 1/ε∞ = 0.275 of exact exchange, by the film's calculated ε∞, and HISS is a double range-separated hybrid. An even number of electrons was relaxed without spin, and then tested for a lower magnetic state in r²SCAN, but in the hybrids only at saddles with a narrow gap. \"HSE06, relaxed\" is no single point, but has each structure converged again in HSE06. At each charge DFT relaxed starting structures about the site, and for a full shell that stayed there a learned potential proposed more. The lowest form at the site was taken, which needn't be the lowest in the cell. Where hops were searched, it then settled, step by step, into any lower minimum that it reaches with its electrons kept, either over less than 0.2 eV or, if that minimum is no hop away, by a way no higher than its lowest hop. Values are for the settled form unless they say otherwise. A vacancy lies at that O site of the perfect film which is left over when all O are matched to those by the least movement, so it can move while trapped electrons stay on some of the same metals. An ionised one often settles at another site, and its main level then includes that move. Annealing, which wasn't done, would let an ionised one find lower sites and the glass close up further about it, and so raise its levels. Where no other start held two electrons, some moved metals or an O by 1 to 3 Å to make room for them, and how fast such a form arises is unknown. A hop moves an O or H by over 1.5 Å to another site, or changes what an H is bonded to. It keeps any trapped electrons at every minimum and saddle on its way, and in r²SCAN has a barrier back of at least 0.15 eV. Its barrier is r²SCAN's highest saddle over the start, with no zero-point energy or correction for images. Where it has several, those within 0.1 eV of that one were tested too, and some lower ones, as where its prefactor is large. Its rate adds the waiting time over any of them that lengthens the wait by a quarter or more in some method. An untested one may still be the slowest. A rate is along that one way, and counts no time in any minimum but the start. A hop's end may fall further. A single hop may be undone, so these aren't the activation energies of diffusion. Climbing-image nudged elastic bands (NEBs) ran towards the likeliest neighbouring minima. A saddle was sought at each hump, and any that converged was relaxed down both sides, until saddles, or NEBs with no hump, joined the two ends, or a few rounds had run. The lowest hops found are given, with each sort of end in turn. Rates are from harmonic transition-state theory with quantum modes and no thermal expansion, times Skodje and Truhlar's tunnelling factor for a parabolic barrier. A prefactor is one saddle's rate divided by exp(−barrier/kT), so it includes the zero-point energy, which the barrier leaves out. Every method's rate has r²SCAN's prefactor, in which any other mode within 15 cm⁻¹ of zero counts as 15. The modes are the whole cell's, at the lower cutoff. Structures and charges are r²SCAN's. A metal counts as bonded to O and to H within 2.35 and 2.2 Å for Ga, 2.6 and 2.35 Å for Sn and 2.5 and 2.25 Å for Zn. A bond to O is broken or made if it passes that by 0.15 Å on both sides. Coordinates are in Å from the O, the vacant site, the H or the middle of two H.", "film's_making": "The film is modelled by 6 cubic and periodic cells of 165 atoms, with no surface and no hydrogen of their own. They're fully oxidised (Ga at +3, Sn at +4, Zn at +2), so no cation dopes them, and they have no carriers. A learned potential cooled each from a melt, at 30 K/ps from 1,900 to 700 K, at no pressure. Its cations began mixed at random, and cells so small can't show whether they would separate. r²SCAN relaxed the cells to zero pressure, though a cube keeps a shear stress, mostly of 1 to 2 GPa, and aged them: it put a vacancy (neutral, and +2) or a proton at each O, or a hydride beside each metal atom, relaxed, undid that and relaxed again, and kept forms that were over 0.04 eV lower with no O–O or metal–metal bond. A wider search can still find lower ones. A sputtered or ALD film isn't made so, and its structure may differ.", "known_errors": "A random sample of defects was repeated, across some tens of amorphous oxides of In or Sn with various other cations. At the same structures, 55 r²SCAN barriers differed in VASP by 0.04 eV (root mean square; 5% of their mean). Against the RPA at the same structures, 227 barriers differed by 14% of their mean in r²SCAN, 8% in HSE06, 7% in DD-PBE0 and 18% in HISS (root mean squares). On average r²SCAN's were 7% lower, and HISS's 7% higher. The following tests are of the same methods in amorphous In–Ga–Zn oxides, and not in this film. At 34 sites r²SCAN's search was repeated with twice the effort and another seed. Of their 50 lowest barriers, 37 stayed within 0.05 eV. The rest moved by a median of 24%, and three several-fold, mostly as the defect began in another form. At the full cutoff and with opposite finite differences, 12 hops' r²SCAN prefactors moved by 0.08 of a decade (root mean square; 20%), but the harmonic approximation itself wasn't tested. Converged again in cells eight times as large, in r²SCAN at the lower cutoff, 61 barriers moved by 0.10 eV (root mean square; 12% of their mean), and most where the defect rearranges the film widely. Nine more had saddles whose filled level lay over r²SCAN's conduction edge or within 0.3 eV of it, and at least four of those ionised. Even with their electrons kept at the defect, the nine fell by 25% on average (17% in HSE06 at those structures), and two by over 75%. ", "lab_check": "Nothing that this method gives for defects in this film has been checked against measurements. Against six measured amorphous oxides with Sn or Mg, HSE06's gaps were on average 31% too narrow, and HISS's and DD-PBE0's 12 and 15% off (root mean squares). What follows is of the same method in oxides of In, Ga and Zn alone. We found no measured barrier or rate that is known to be this defect's, so these values are unchecked. Models of films' anneals and transistors' drift that were built on like calculations have missed their tests against measurements.", "cell": {"atoms": "Ga10 Sn20 Zn40 O95", "side_Å": 12.75, "film's_density_g/cm³": 5.86}, "site": "cell 5, site 118 (GaSnZn), an O that was chosen at random, apart from its cell's others", "charges": [{"charge": "+2", "start": {"vacant_O_site_in_the_perfect_film": {"its_metals_(and_how_many_O_each_has)": "Ga at 1.85 Å (4 O), Zn at 1.96 Å (3 O), Sn at 2.06 Å (5 O)", "Bader_charge_e": -1.29, "electron's_potential_energy_over_the_mean_at_O_eV": -0.54}}, "search": "11 relaxations at neighbouring places, 23 NEBs and 21 saddles", "hops": [{"hop": "the vacancy moves", "saddles_on_the_way": 3, "at_the_highest": "a rearrangement on the way", "film's_change": {"furthest_move": "O by 2.55 Å", "move_over_0.5_Å": "6 O, 2 Ga, 1 Zn and 1 Sn", "bonds_broken": "4 Ga–O, 1 Sn–O and 3 Zn–O", "bonds_made": "4 Ga–O, 2 Sn–O and 1 Zn–O"}, "saddle": {"its_unstable_mode_moves_most": "Ga", "moving_O's_metals": "Sn at 2.04 Å (5 O), Sn at 2.10 Å (6 O)", "atoms_within_3.5_Å_of_the_moving_O_xyz": "O 0.00 0.00 0.00; Sn -0.54 -0.51 1.90; Sn -0.69 -1.69 -1.04; Ga 2.20 -0.58 -0.71; O 1.35 -2.19 -0.33; O -1.44 -2.06 0.87; O 1.29 -1.36 2.29; O 2.33 0.83 -1.83; O -2.64 -1.14 -1.51; O 0.16 -1.45 -2.91; O -0.53 1.08 3.06; O -1.71 1.36 -2.70", "imaginary_wavenumber_cm⁻¹": 110}, "end": {"metals_about_the_emptied_site": "GaZn2"}, "end_over_the_start_eV": {"r²SCAN": -1.19, "HSE06": -1.41, "DD-PBE0": -1.42, "HISS": -1.5, "HSE06, relaxed": -1.39}, "barrier_eV": {"r²SCAN": 0.91, "HSE06": 0.84, "DD-PBE0": 0.87, "HISS": 0.99, "HSE06, relaxed": 0.84}, "barrier's_range_across_methods": {"eV": 0.15, "percent_of_their_mean": 17}, "zero-point_change_eV": -0.03, "other_saddles_that_slow_it": [{"over_r²SCAN's_highest_eV": {"r²SCAN": -0.06, "HSE06": -0.05, "DD-PBE0": -0.04, "HISS": -0.02}, "imaginary_wavenumber_cm⁻¹": 66, "zero-point_change_eV": -0.02, "prefactor_THz": {"100 °C": 0.95, "250 °C": 0.87, "400 °C": 0.83}}, {"over_r²SCAN's_highest_eV": {"r²SCAN": -0.1, "HSE06": -0.08, "DD-PBE0": -0.07, "HISS": -0.05}, "imaginary_wavenumber_cm⁻¹": 71, "zero-point_change_eV": -0.02, "prefactor_THz": {"100 °C": 0.96, "250 °C": 0.9, "400 °C": 0.87}}], "rates": {"100 °C": {"prefactor_THz": 2.2, "log10_of_the_rate_per_second": {"r²SCAN": -0.1, "HSE06": 0.7, "DD-PBE0": 0.3, "HISS": -1.5, "HSE06, relaxed": 0.7}, "range_in_decades": 2.3}, "250 °C": {"prefactor_THz": 2.0, "log10_of_the_rate_per_second": {"r²SCAN": 3.2, "HSE06": 3.8, "DD-PBE0": 3.5, "HISS": 2.2, "HSE06, relaxed": 3.8}, "range_in_decades": 1.6}, "400 °C": {"prefactor_THz": 1.9, "log10_of_the_rate_per_second": {"r²SCAN": 5.1, "HSE06": 5.6, "DD-PBE0": 5.3, "HISS": 4.3, "HSE06, relaxed": 5.6}, "range_in_decades": 1.3}}, "notes": ["Its rates count the other saddles given too, while the barrier and the prefactor beside them are those of r²SCAN's highest alone. A height over it is from single points at both saddles, as the search left them, with spin tested only at a narrow gap. Relaxed HSE06 takes HSE06's."]}, {"hop": "the vacancy moves", "saddles_on_the_way": 3, "film's_change": {"furthest_move": "O by 4.04 Å", "move_over_0.5_Å": "7 O, 2 Ga, 2 Sn and 1 Zn", "bonds_broken": "2 Ga–O and 6 Sn–O", "bonds_made": "2 Ga–O, 3 Sn–O and 2 Zn–O"}, "saddle": {"its_unstable_mode_moves_most": "O", "moving_O's_metals": "Ga at 1.85 Å (4 O), Sn at 2.01 Å (5 O)", "atoms_within_3.5_Å_of_the_moving_O_xyz": "O 0.00 0.00 0.00; Ga 1.54 -0.63 -0.80; Sn -0.85 -0.88 1.60; O 0.90 -2.45 -0.76; O 0.91 -1.83 1.98; O -1.75 -2.30 0.39; O 1.88 0.44 -2.24; Sn -1.10 -2.30 -1.55; O -0.99 0.60 2.88", "imaginary_wavenumber_cm⁻¹": 72}, "end": {"metals_about_the_emptied_site": "GaSn2"}, "end_over_the_start_eV": {"r²SCAN": -0.83, "HSE06": -1.17, "DD-PBE0": -1.22, "HISS": -1.52, "HSE06, relaxed": -1.16}, "barrier_eV": {"r²SCAN": 0.92, "HSE06": 0.82, "DD-PBE0": 0.84, "HISS": 0.91, "HSE06, relaxed": 0.82}, "barrier's_range_across_methods": {"eV": 0.1, "percent_of_their_mean": 12}, "zero-point_change_eV": 0.01, "other_saddles_that_slow_it": [{"over_r²SCAN's_highest_eV": {"r²SCAN": -0.01, "HSE06": 0.02, "DD-PBE0": 0.03, "HISS": 0.09}, "imaginary_wavenumber_cm⁻¹": 110, "zero-point_change_eV": -0.03, "prefactor_THz": {"100 °C": 2.2, "250 °C": 2.0, "400 °C": 1.9}}, {"over_r²SCAN's_highest_eV": {"r²SCAN": -0.06, "HSE06": -0.02, "DD-PBE0": -0.01, "HISS": 0.07}, "imaginary_wavenumber_cm⁻¹": 66, "zero-point_change_eV": -0.02, "prefactor_THz": {"100 °C": 0.95, "250 °C": 0.87, "400 °C": 0.83}}], "rates": {"100 °C": {"prefactor_THz": 0.35, "log10_of_the_rate_per_second": {"r²SCAN": -1.0, "HSE06": 0.3, "DD-PBE0": -0.1, "HISS": -1.5, "HSE06, relaxed": 0.2}, "range_in_decades": 1.8}, "250 °C": {"prefactor_THz": 0.38, "log10_of_the_rate_per_second": {"r²SCAN": 2.6, "HSE06": 3.5, "DD-PBE0": 3.2, "HISS": 2.2, "HSE06, relaxed": 3.4}, "range_in_decades": 1.3}, "400 °C": {"prefactor_THz": 0.39, "log10_of_the_rate_per_second": {"r²SCAN": 4.6, "HSE06": 5.3, "DD-PBE0": 5.0, "HISS": 4.3, "HSE06, relaxed": 5.2}, "range_in_decades": 1.0}}, "notes": ["Its rates count the other saddles given too, while the barrier and the prefactor beside them are those of r²SCAN's highest alone. A height over it is from single points at both saddles, as the search left them, with spin tested only at a narrow gap. Relaxed HSE06 takes HSE06's."]}, {"hop": "the vacancy moves", "saddles_on_the_way": 8, "at_the_highest": "a rearrangement on the way", "film's_change": {"furthest_move": "O by 3.08 Å", "move_over_0.5_Å": "4 O, 2 Ga, 4 Zn and 1 Sn", "bonds_broken": "3 Ga–O, 3 Sn–O and 4 Zn–O", "bonds_made": "3 Ga–O, 2 Sn–O and 5 Zn–O"}, "saddle": {"its_unstable_mode_moves_most": "O", "moving_O's_metals": "Ga at 1.83 Å (4 O), Zn at 1.96 Å (4 O)", "atoms_within_3.5_Å_of_the_moving_O_xyz": "O 0.00 0.00 0.00; Ga -0.89 0.22 -1.59; Zn 1.94 -0.11 -0.29; O -1.21 -1.70 -1.77; Sn -0.35 -2.72 -0.25; O 2.11 1.73 1.07; O 2.04 -0.76 -2.11; Sn 0.70 2.93 0.38; O -2.78 0.37 -1.43; Zn -0.47 -1.44 2.79; O 0.48 -2.80 1.64; O -0.30 1.05 -3.10; O -0.31 0.34 3.27; O 3.00 -1.24 0.75", "imaginary_wavenumber_cm⁻¹": 181}, "end": {"metals_about_the_emptied_site": "Sn3Zn"}, "end_over_the_start_eV": {"r²SCAN": -0.07, "HSE06": -0.3, "DD-PBE0": -0.3, "HISS": -0.4, "HSE06, relaxed": -0.28}, "barrier_eV": {"r²SCAN": 1.08, "HSE06": 0.97, "DD-PBE0": 1.0, "HISS": 1.03, "HSE06, relaxed": 0.98}, "barrier's_range_across_methods": {"eV": 0.11, "percent_of_their_mean": 11}, "zero-point_change_eV": 0.03, "rates": {"100 °C": {"prefactor_THz": 0.18, "log10_of_the_rate_per_second": {"r²SCAN": -3.3, "HSE06": -1.9, "DD-PBE0": -2.2, "HISS": -2.7, "HSE06, relaxed": -2.0}, "range_in_decades": 1.5}, "250 °C": {"prefactor_THz": 0.21, "log10_of_the_rate_per_second": {"r²SCAN": 0.9, "HSE06": 2.0, "DD-PBE0": 1.7, "HISS": 1.4, "HSE06, relaxed": 1.9}, "range_in_decades": 1.1}, "400 °C": {"prefactor_THz": 0.23, "log10_of_the_rate_per_second": {"r²SCAN": 3.3, "HSE06": 4.1, "DD-PBE0": 3.9, "HISS": 3.6, "HSE06, relaxed": 4.0}, "range_in_decades": 0.8}}}]}, {"charge": "0", "start": {"vacant_O_site_in_the_perfect_film": {"its_metals_(and_how_many_O_each_has)": "Ga at 1.85 Å (4 O), Zn at 1.96 Å (3 O), Sn at 2.06 Å (5 O)", "Bader_charge_e": -1.29, "electron's_potential_energy_over_the_mean_at_O_eV": -0.54}, "trapped_electrons": {"in_a_bond_or_lone_pair_whose_level_is_mixed_with_r²SCAN's_highest_valence_state,_or_lies_under_it": "Sn with 4 O (and gains 0.66 e), Ga with 3 O (and gains 0.55 e)", "closest_of_those_metals": "Sn–Ga at 2.83 Å, against 3.47 in the perfect film"}}, "search": "12 relaxations at neighbouring places, 15 NEBs and 17 saddles", "ionising": "It can give electrons to the conduction band. In r²SCAN the lowest such way found has its top 1.97 eV over the start. That is only an upper bound, and has no rate, since the band lies well over its true edge at this k-point.", "hops": [{"hop": "the vacancy moves", "saddles_on_the_way": 1, "film's_change": {"furthest_move": "O by 3.54 Å", "move_over_0.5_Å": "2 O and 2 Ga", "bonds_broken": "1 Ga–O and 2 Sn–O", "bonds_made": "2 Ga–O, 1 Sn–O and 1 Zn–O"}, "saddle": {"its_unstable_mode_moves_most": "O", "moving_O's_metals": "Ga at 1.88 Å (4 O), Sn at 2.11 Å (5 O), Sn at 2.39 Å (5 O)", "atoms_within_3.5_Å_of_the_moving_O_xyz": "O 0.00 0.00 0.00; Ga 1.06 -0.86 -1.28; Sn -1.44 -1.13 1.06; Sn 1.64 1.61 0.64; O 0.14 -2.30 1.50; O 0.11 -2.53 -1.26; O -1.79 0.25 2.42; O 0.26 2.36 1.94; O 1.19 0.06 -2.85; O 1.72 2.37 -1.29; O -2.46 -2.46 -0.22", "imaginary_wavenumber_cm⁻¹": 173}, "end": {"trapped_electrons": {"of_the_highest_filled_level": "Sn with 4 O has 37% (and gains 1.05 e)"}, "metals_about_the_emptied_site": "GaSn2"}, "end_over_the_start_eV": {"r²SCAN": -0.32, "HSE06": -0.37, "DD-PBE0": -0.4, "HISS": -0.53, "HSE06, relaxed": -0.37}, "barrier_eV": {"r²SCAN": 1.44, "HSE06": 1.58, "DD-PBE0": 1.68, "HISS": 1.89, "HSE06, relaxed": 1.6}, "barrier's_range_across_methods": {"eV": 0.45, "percent_of_their_mean": 27}, "zero-point_change_eV": -0.04, "rates": {"100 °C": {"prefactor_THz": 280.0, "log10_of_the_rate_per_second": {"HSE06": -6.9, "DD-PBE0": -8.2, "HISS": -11.0, "HSE06, relaxed": -7.2}, "range_in_decades": 4.1}, "250 °C": {"prefactor_THz": 260.0, "log10_of_the_rate_per_second": {"HSE06": -0.8, "DD-PBE0": -1.8, "HISS": -3.8, "HSE06, relaxed": -1.0}, "range_in_decades": 2.9}, "400 °C": {"prefactor_THz": 260.0, "log10_of_the_rate_per_second": {"HSE06": 2.6, "DD-PBE0": 1.8, "HISS": 0.3, "HSE06, relaxed": 2.4}, "range_in_decades": 2.3}}, "notes": ["At the saddle, in r²SCAN, the highest filled level lies over the conduction edge or within 0.3 eV of it, so in a larger cell the band may take its electrons."]}], "notes": ["The search went on past any minimum in which its electrons stayed on the same two metals, or in the same lone pair of a Sn, Sb or Ge, and counted that as its own site."]}], "note_on_the_runs": "A run of rough relaxations has up to four, with the time of all and the steps of the longest.", "run_times": ["rough r²SCAN relaxations of a search, in our DFT code, 6 runs (164 atoms): 413 to 986 s each on 4 vCPUs (AMD EPYC, Intel Xeon).", "rough r²SCAN bands, with their saddles and descents, in our DFT code, 38 runs (164 atoms): 175 to 2,693 s each on 4 vCPUs (AMD EPYC, Intel Xeon).", "r²SCAN saddle search and single point, in our DFT code, 5 runs (164 atoms): 327 to 660 s each on 8 vCPUs (Intel Xeon).", "single points in HSE06, DD-PBE0, HISS, with the search for lower states, in our DFT code, 7 runs (164 atoms): 660 to 1,904 s each on 16 vCPUs (AMD EPYC, Intel Xeon).", "HSE06 saddle search and single point, in our DFT code, 4 runs (164 atoms): 683 to 1,251 s each on 16 vCPUs (AMD EPYC, Intel Xeon).", "r²SCAN relaxation and single point, in our DFT code, 4 runs (164 atoms): 192 to 285 s each on 8 vCPUs (AMD EPYC, Intel Xeon).", "HSE06 relaxation and single point, in our DFT code, 4 runs (164 atoms): 660 to 1,174 s each on 16 vCPUs (AMD EPYC, Intel Xeon).", "the whole cell's rough r²SCAN force constants, by finite differences, in our DFT code, 8 runs (164 atoms): 169 to 208 s each on one H100.", "single points in HSE06, DD-PBE0, HISS, with the search for lower states, in our DFT code (164 atoms): 1,748 s on 32 vCPUs (AMD EPYC).", "single points in r²SCAN, HSE06, DD-PBE0, HISS, with the search for lower states, in our DFT code, 5 runs (164 atoms): 39 to 59 s each on one H100."]}